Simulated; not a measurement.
{"property": "wetting of a surface by a metal: the energies of its first pseudomorphic layers", "metal": "Pb", "substrate": "monolayer MoS₂", "series": ["Whole layers on monolayer MoS₂, by the metal", "Whole layers of Pb, by the substrate"], "slab": "It's one free-standing layer. Its cell has 3 atoms.", "method": "Plane-wave PAW DFT, with a dipole correction, a 15×15 k-mesh and 0.15 eV of Gaussian smearing, from which the energies are extrapolated to none. r²SCAN+rVV10 (cutoff 450 eV) chose the structures. PBEsol (420 eV) and rev-vdW-DF2 (420 eV) relaxed those again wherever they give a value, with no wider search. Each of these has its own lattice constant. In the DFT code each final energy had a search for lower electronic states with collinear spins, which doesn't try every magnetic order. There is no spin–orbit, zero-point or thermal term, and no vibrations were calculated. The free atom is in each method's lowest state, which needn't be the real atom's.", "search": "Each layer has one atom in the face's smallest cell. It was relaxed from several symmetric places on each of the lowest stacks so far. Each method then relaxed the best again from a shifted start with no symmetry, while the other places may be saddles. Structures in which the metal tears the sheet weren't searched for, and can lie lower. The face's smallest cell allows nothing with a longer period, such as a slightly denser or looser layer, a dislocation, a ripple, or an alloy or antiferromagnetic order within a layer, any of which could lie lower. The clean face is unreconstructed too, which favours wetting where the real one reconstructs.", "definitions": "A layer's energy is the best stack's with it less the best without it, for each atom, over the unstrained bulk metal. If the first is negative, a whole layer is lower than large islands on this bare surface, so the metal wets it in equilibrium. If it's positive, this pseudomorphic layer alone doesn't wet.", "known_errors": "This method missed our own mark against measurements. In r²SCAN+rVV10 the first layer's sign gave the observed growth in 29 of 35 pairs, and wrongly said 'wets' in 1 and 'does not wet' in 5, while guessing that metals alone are wetted gets 29. Most of the latter misses are cobalt's. Real growth needn't be in equilibrium, and no nitride or carbide was among those pairs. On twelve of their own faces, metals' layers, which should be zero, were within 0.04 eV of it (about 1% of their cohesive energies). The smallest cell can hold a layer that isn't stable. ", "doubts": ["Some of these results are doubtful; see the notes after them."], "layers'_energies_over_the_bulk_metal_eV": {"layer 1": {"r²SCAN+rVV10": 0.51, "PBEsol": 0.56, "rev-vdW-DF2": 0.51}, "layer 2": {"r²SCAN+rVV10": 0.09, "PBEsol": 0.13, "rev-vdW-DF2": 0.16}, "layer 3": {"r²SCAN+rVV10": 0.2, "PBEsol": 0.22, "rev-vdW-DF2": 0.22}}, "agreement_on_the_sign": {"layer 1": "all 3 methods agree", "layer 2": "all 3 methods agree", "layer 3": "all 3 methods agree"}, "first_layer's_change_of_the_surface_energy_J_per_m2": {"r²SCAN+rVV10": 0.94, "PBEsol": 1.04, "rev-vdW-DF2": 0.93}, "first_layer's_binding_against_free_atoms_eV": {"r²SCAN+rVV10": 2.59, "PBEsol": 2.79, "rev-vdW-DF2": 2.65}, "free_atom's_unpaired_electrons": {"r²SCAN+rVV10": 2.0, "PBEsol": 2.0, "rev-vdW-DF2": 2.0}, "bulk_metal_cohesive_energy_eV": {"r²SCAN+rVV10": 3.1, "PBEsol": 3.35, "rev-vdW-DF2": 3.15}, "in_r²SCAN+rVV10": {"surface_cell_ang": [[3.172, 0.0], [1.586, 2.747]], "bulk_metal": "fcc, with a = 4.953 Å", "principal_strains_of_the_layers_percent": {"against its own fcc (111)": [-9.4, -9.4]}, "clean_slab": {"highest_filled_and_lowest_empty_level_on_the_mesh_from_the_vacuum_eV": [-6.16, -4.39]}, "with 1 layer": {"neighbours_beneath_from_the_first_layer_up": ["1 S at 3.38 Å, and straight above S at a depth of 3.38 Å"], "top_layer's_other_places_over_this_one_eV": {"3 S at 3.86 Å": 0.01, "3 S at 3.92 Å, and straight above Mo at a depth of 5.03 Å": 0.02}, "bader_charges_from_the_first_layer_up_e": [0.08], "Hirshfeld_moments_from_the_first_layer_up_muB": [0.0], "work_function_eV": 4.22, "atoms_ang": ["S 1.586 0.916 1.816", "Mo 0.000 0.000 3.373", "S 1.586 0.916 4.936", "Pb 1.586 0.916 8.312"]}, "with 2 layers": {"neighbours_beneath_from_the_first_layer_up": ["3 S at 3.62 Å", "3 Pb at 3.43 Å, and straight above S at a depth of 6.02 Å"], "bader_charges_from_the_first_layer_up_e": [0.1, -0.01], "Hirshfeld_moments_from_the_first_layer_up_muB": [0.0, 0.0], "work_function_eV": 3.48, "atoms_ang": ["S 1.586 0.916 1.707", "Mo 0.000 0.000 3.263", "S 1.586 0.916 4.826", "Pb 3.172 1.832 7.944", "Pb 6.345 3.663 10.848"]}, "with 3 layers": {"neighbours_beneath_from_the_first_layer_up": ["1 S at 3.61 Å and 2 S at 3.85 Å", "2 Pb at 3.48 Å", "2 Pb at 3.51 Å, and straight above Pb at a depth of 6.23 Å"], "bader_charges_from_the_first_layer_up_e": [0.08, 0.0, 0.0], "Hirshfeld_moments_from_the_first_layer_up_muB": [0.0, 0.0, 0.0], "work_function_eV": 4.07, "atoms_ang": ["S 2.008 1.159 1.517", "Mo 0.422 0.243 3.073", "S 2.008 1.160 4.637", "Pb 3.302 1.906 7.919", "Pb 5.642 3.257 11.018", "Pb 8.032 4.638 14.151"]}}, "notes_on_the_results": {"doubts": ["The program questioned the state or energy of the free atom in PBEsol (fractionally_occupied_shell) and the free atom in rev-vdW-DF2 (fractionally_occupied_shell)."]}, "run_times": ["r²SCAN+rVV10 scan of a sheet's lattice constant in the DFT code (3 atoms): 13 s on 8 vCPUs (AMD EPYC).", "r²SCAN+rVV10 relaxation of a clean slab (3 atoms): 16 s on 16 vCPUs (AMD EPYC).", "r²SCAN+rVV10 relaxation of whole layers, with the search for lower states, in the DFT code, 27 runs (4 to 6 atoms): 25 to 145 s each on 8 vCPUs (AMD EPYC, Intel Xeon).", "r²SCAN+rVV10 relaxation of whole layers from a shifted start, with no symmetry, in the DFT code, 3 runs (4 to 6 atoms): 13 to 21 s each on 8 vCPUs (AMD EPYC).", "PBEsol scan of a sheet's lattice constant in the DFT code (3 atoms): 12 s on 8 vCPUs (AMD EPYC).", "PBEsol relaxation of a clean slab (3 atoms): 4 s on 16 vCPUs (AMD EPYC).", "PBEsol relaxation of whole layers, with the search for lower states, in the DFT code, 3 runs (4 to 6 atoms): 15 to 38 s each on 8 vCPUs (AMD EPYC).", "PBEsol relaxation of whole layers from a shifted start, with no symmetry, in the DFT code, 3 runs (4 to 6 atoms): 9 to 15 s each on 8 vCPUs (AMD EPYC).", "rev-vdW-DF2 scan of a sheet's lattice constant in the DFT code (3 atoms): 16 s on 8 vCPUs (AMD EPYC).", "rev-vdW-DF2 relaxation of a clean slab (3 atoms): 4 s on 16 vCPUs (AMD EPYC).", "rev-vdW-DF2 relaxation of whole layers, with the search for lower states, in the DFT code, 3 runs (4 to 6 atoms): 14 to 34 s each on 8 vCPUs (AMD EPYC).", "rev-vdW-DF2 relaxation of whole layers from a shifted start, with no symmetry, in the DFT code, 3 runs (4 to 6 atoms): 11 to 15 s each on 8 vCPUs (AMD EPYC).", "r²SCAN+rVV10 single point of a clean slab, with the search for lower states, in the DFT code (3 atoms): 15 s on 16 vCPUs (AMD EPYC).", "r²SCAN+rVV10 states of a free atom in the DFT code (1 atoms): 122 s on 8 vCPUs (AMD EPYC).", "r²SCAN+rVV10 relaxation of a bulk metal in the DFT code (1 atoms): 9 s on 8 vCPUs (AMD EPYC).", "PBEsol single point of a clean slab, with the search for lower states, in the DFT code (3 atoms): 12 s on 16 vCPUs (AMD EPYC).", "PBEsol states of a free atom in the DFT code (1 atoms): 67 s on 8 vCPUs (AMD EPYC).", "PBEsol relaxation of a bulk metal in the DFT code (1 atoms): 6 s on 8 vCPUs (AMD EPYC).", "rev-vdW-DF2 single point of a clean slab, with the search for lower states, in the DFT code (3 atoms): 10 s on 16 vCPUs (AMD EPYC).", "rev-vdW-DF2 states of a free atom in the DFT code (1 atoms): 44 s on 8 vCPUs (AMD EPYC).", "rev-vdW-DF2 relaxation of a bulk metal in the DFT code (1 atoms): 8 s on 8 vCPUs (AMD EPYC)."]}